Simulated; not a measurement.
{"material": "amorphous Si₆₉Ta₂₁Ti₁₀ oxynitride with 29% N", "family": "silicate, aluminate and oxynitride glasses", "design": {"Al": 0, "Mg": 0, "Sr": 0, "La": 0, "Y": 0, "Sc": 0, "Ta": 21, "Ti": 10, "nitrogen": 29}, "nominal_atomic_percent": {"Si": 24.31, "Ta": 7.4, "Ti": 3.52, "O": 45.99, "N": 18.78}, "method": "One small cell of this glass, which a learned potential quenched from the melt. r²SCAN in the DFT code relaxed the atoms without spin, in a cell whose volume the potential had set, and HSE06 was run on the result. A gap lies between a cell's highest filled and lowest empty levels at Γ, so tail and defect states count. The formation energy is from the elements' crystals and O₂ and N₂ molecules, with no correction. The quench is many orders of magnitude faster than any real melt's, and the glass has no hydrogen or pores, so a deposited film may be denser or lighter. This composition may crystallise, unmix or lose nitrogen when it is really melted.", "check_against_measurements": "None of these values has been checked against measurements.", "atoms_in_the_cell": {"N": 16, "O": 37, "Si": 20, "Ta": 6, "Ti": 3}, "shows_crystalline_order": false, "formation_energy_ev_per_atom": -2.25, "r2scan_gap_ev": 2.729, "hse06_gap_ev": 3.63, "relaxation": {"converged": true, "steps": 9, "energy_change_ev": -0.362, "largest_force_left_ev_per_angstrom": 0.056}, "structure_from_the_learned_potential": {"cubic_cell_side_angstrom": 10.458, "positions_angstrom": {"N": [[5.212, 9.744, 7.274], [0.303, 8.592, 1.654], [9.306, 3.99, 8.506], [4.082, 7.199, 6.015], [3.48, 9.358, 4.958], [2.756, 10.335, 2.189], [0.846, 3.808, 6.351], [8.352, 10.307, 2.691], [3.942, 4.254, 9.431], [0.42, 9.768, 4.065], [6.915, 5.496, 9.509], [3.135, 2.425, 0.789], [0.552, 3.947, 0.354], [1.916, 7.123, 3.868], [7.238, 7.892, 7.596], [6.226, 1.804, 1.892]], "O": [[4.311, 1.447, 6.188], [6.227, 8.538, 5.047], [0.01, 10.177, 7.983], [4.968, 7.407, 0.608], [5.711, 4.42, 1.39], [1.441, 3.935, 3.222], [1.808, 1.638, 4.808], [9.642, 1.81, 4.137], [9.286, 4.443, 4.859], [7.451, 8.002, 1.226], [5.682, 9.819, 1.899], [4.489, 4.579, 6.751], [2.367, 5.974, 7.71], [9.218, 7.831, 4.998], [9.72, 1.696, 9.423], [1.64, 2.678, 8.857], [6.737, 3.333, 7.899], [4.088, 1.552, 8.814], [6.06, 3.152, 5.297], [10.212, 6.42, 7.376], [9.596, 6.216, 2.885], [1.463, 7.999, 6.254], [1.601, 10.245, 10.204], [6.235, 0.672, 4.306], [7.612, 3.146, 0.045], [8.996, 9.787, 10.126], [6.171, 9.365, 9.763], [0.252, 0.795, 1.869], [3.174, 5.525, 1.214], [2.605, 10.263, 7.706], [7.996, 3.977, 2.56], [1.348, 8.112, 8.813], [7.322, 6.014, 4.204], [4.12, 1.952, 3.639], [7.8, 0.117, 8.028], [4.915, 6.595, 8.419], [6.866, 5.571, 6.718]], "Si": [[7.681, 4.0, 9.126], [6.915, 3.323, 1.504], [1.194, 7.1, 7.565], [3.173, 2.761, 9.469], [2.684, 7.805, 5.173], [6.634, 9.422, 8.194], [6.767, 0.429, 2.755], [0.108, 3.104, 9.409], [6.575, 6.463, 8.213], [9.214, 0.296, 8.845], [4.045, 0.551, 7.528], [4.817, 8.785, 5.877], [9.858, 0.456, 3.269], [8.551, 5.143, 3.542], [1.27, 10.046, 1.327], [3.899, 6.021, 7.228], [1.419, 9.733, 8.67], [5.202, 1.805, 4.893], [6.014, 8.608, 0.746], [6.014, 4.057, 6.65]], "Ta": [[4.162, 1.241, 1.887], [0.591, 3.049, 4.664], [4.843, 5.468, 0.061], [0.231, 7.766, 3.519], [7.553, 7.348, 5.568], [2.033, 4.055, 1.418]], "Ti": [[8.933, 9.061, 1.263], [9.849, 4.698, 6.815], [2.199, 10.457, 4.092]]}}, "structure_relaxed_by_dft": {"cubic_cell_side_angstrom": 10.458, "positions_angstrom": {"N": [[5.222, 9.756, 7.298], [0.277, 8.59, 1.65], [9.35, 3.943, 8.551], [4.121, 7.189, 6.023], [3.522, 9.355, 4.985], [2.71, 10.387, 2.22], [0.801, 3.713, 6.377], [8.331, 10.289, 2.645], [3.937, 4.212, 9.468], [0.407, 9.783, 4.04], [6.958, 5.502, 9.528], [3.166, 2.435, 0.806], [0.622, 3.899, 0.385], [1.969, 7.255, 3.75], [7.218, 7.912, 7.601], [6.204, 1.833, 1.889]], "O": [[4.302, 1.462, 6.177], [6.257, 8.584, 5.035], [0.013, 10.236, 7.968], [4.919, 7.461, 0.611], [5.67, 4.438, 1.351], [1.428, 3.985, 3.252], [1.773, 1.606, 4.736], [9.612, 1.812, 4.1], [9.266, 4.375, 4.859], [7.408, 8.006, 1.277], [5.639, 9.873, 1.89], [4.524, 4.58, 6.773], [2.395, 5.963, 7.704], [9.145, 7.892, 4.994], [9.73, 1.65, 9.558], [1.64, 2.598, 8.869], [6.791, 3.338, 7.899], [4.117, 1.538, 8.808], [6.083, 3.162, 5.32], [10.242, 6.339, 7.305], [9.621, 6.186, 2.977], [1.495, 7.921, 6.19], [1.6, 10.213, 10.189], [6.214, 0.713, 4.278], [7.595, 3.128, 0.049], [9.027, 9.687, 10.073], [6.199, 9.376, 9.789], [0.203, 0.772, 1.816], [3.132, 5.601, 1.165], [2.598, 10.271, 7.688], [7.962, 4.012, 2.543], [1.319, 8.11, 8.745], [7.313, 5.991, 4.242], [4.11, 2.049, 3.647], [7.802, 0.165, 8.07], [4.936, 6.575, 8.457], [6.908, 5.583, 6.743]], "Si": [[7.725, 4.015, 9.156], [6.884, 3.357, 1.49], [1.199, 7.062, 7.521], [3.172, 2.725, 9.465], [2.742, 7.8, 5.133], [6.655, 9.443, 8.22], [6.764, 0.449, 2.723], [0.122, 3.06, 9.448], [6.615, 6.471, 8.245], [9.228, 0.295, 8.871], [4.039, 0.548, 7.518], [4.847, 8.79, 5.895], [9.825, 0.463, 3.228], [8.536, 5.13, 3.568], [1.259, 10.044, 1.316], [3.931, 6.021, 7.25], [1.405, 9.731, 8.644], [5.203, 1.846, 4.889], [5.985, 8.618, 0.768], [6.052, 4.069, 6.67]], "Ta": [[4.156, 1.279, 1.92], [0.569, 3.031, 4.638], [4.78, 5.495, 0.054], [0.236, 7.79, 3.498], [7.534, 7.346, 5.569], [2.072, 4.081, 1.45]], "Ti": [[8.914, 9.017, 1.228], [9.817, 4.612, 6.805], [2.179, 10.404, 4.115]]}}, "run_times": ["a learned potential's quench at 7 K/ps in LAMMPS, 4 melts to a run, 4 runs (400 to 403 atoms): 3,385 to 4,172 s each on 4 vCPUs (AMD EPYC).", "a learned potential's quench of 6 small cells in LAMMPS (82 atoms): 286 s on 4 vCPUs (AMD EPYC).", "r²SCAN relaxation, 6 runs (77 to 82 atoms): 43 to 159 s each on 16 vCPUs (Intel Xeon).", "r²SCAN single point, 6 runs (77 to 82 atoms): 9 to 13 s each on 16 vCPUs (Intel Xeon).", "HSE06 single point, 6 runs (77 to 82 atoms): 20 to 73 s each on 16 vCPUs (Intel Xeon)."]}